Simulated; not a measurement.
{"formula": "MgMnSb", "space_group": "Pnma", "property": "Bader charges", "method": {"name": "r²SCAN, with Bader's analysis of the density", "program": "our DFT code", "known_error": "In our tests on over 100 crystals, our DFT code's and VASP's mean charges of an element differed by 0.01 e in the median, and by about 0.3 e at most, in perchlorates, where our DFT code's match a calculation with all the electrons."}, "notes": ["A Bader charge is not an oxidation state: in a salt it's usually smaller, and in an alloy it also counts how the atoms share the space.", "Our own script averages the atoms' charges, and gives any maximum of the density on a bond between two like atoms of a non-metal or metalloid to those atoms.", "Electrons between the atoms, as in an electride, count as an atom's unless the density has a maximum there.", "The values leave out spin–orbit coupling.", "The remaining notes are on the crystal's structure and ground state.", "r²SCAN can give a metal moments that are too large, or that the real one lacks, and can choose the wrong order.", "r²SCAN's large moments on Mn made several metals' volumes over 5% too large in our tests."], "structure": {"cell": {"a": 7.547, "b": 4.299, "c": 7.773}, "sites": [["Mg", "4c", 0.0234, 0.25, 0.1938], ["Mn", "4c", 0.1118, 0.25, 0.5583], ["Sb", "4c", 0.2421, 0.25, 0.8878]], "relaxed_in": "r²SCAN", "starting_structure": "a guess, made by putting other elements into a known structure and scaling its cell"}, "values": {"mean_charges_e": {"Mg": 1.55, "Mn": 0.2, "Sb": -1.76}, "mean_basin_volumes_Å3": {"Mg": 7.2, "Mn": 17.0, "Sb": 38.8}}, "ground_state": {"method": "r²SCAN", "program": "our DFT code", "energy_above_hull_meV_per_atom": 62, "magnetic_order": "antiferromagnetic"}, "run_times": {"this_property": ["Our DFT code, r²SCAN single point with Bader charges (12 atoms, 350 k-points, spin-polarised): 75 s on 16 vCPUs (AMD EPYC)."]}}